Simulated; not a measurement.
{"subject": "Segregation of N to the Σ27 (115)[1-10] symmetric tilt boundary of Cu (fcc)", "series": ["Guests at the Σ27 (115)[1-10] symmetric tilt boundary of Cu (fcc), in which the guest changes", "N at the grain boundaries of Cu (fcc), in which the boundary changes", "N at the Σ27 (115)[1-10] symmetric tilt boundary of fcc metals, in which the host changes"], "method": "Plane-wave PAW r²SCAN, at a cutoff of 510 eV, with no spin–orbit coupling, zero-point energy or entropy. The periodic cell has 216 sites and one guest for every 1.00 nm² of the boundary, 7.6 Å from its images. Its size is fixed, and its second boundary, whose atoms are held, is 12.5 Å away. The learned potential PET-MAD proposed forms at the boundary from 68 starts. r²SCAN relaxed 7 of those forms, mostly the likeliest to be lowest. The perfect crystal, in a cell of 108 sites, was searched likewise. The starts had the guest both on sites and in holes, and an atom that it replaces goes to the perfect crystal. A guest beside a vacancy wasn't tried, and a large one may lie lower there. Relaxations ran to 0.015 eV/Å, looser than the program's default, on 3 k-points with a Gaussian smearing of 0.25 eV. Each energy is a single point on 24 k-points, at a smearing of 0.15 eV, with a search for lower electronic states, extrapolated to no smearing. In those the program solves a few k-points and interpolates to the rest, which isn't its default, and the search's trials take a coarser mesh. The other cells' meshes are about as dense. The other methods are such single points on r²SCAN's lowest structures, scaled to their own volume of Cu: PBEsol (480 eV, lengths × 0.9964) and RPBE (480 eV, lengths × 1.0269). Neighbours are an element's atoms up to 1.25 times as far as its nearest. A segregation energy is a form's energy less that of the guest's lowest form in the perfect crystal, so a negative one means that the boundary binds it. Whether the guest would dissolve or precipitate isn't tested.", "known_errors": "In our tests on 14 cases in metals, twice the area moved the lowest segregation energy by 0.04 eV on average (6% of the mean size, and at most 0.20 eV), and the change in the work of separation by 0.05 eV on average (5% of the mean size, and at most 0.39 eV). Harder searches on other potentials found a form over 0.05 eV lower, in the bulk or at the boundary, in none of 40 random cases, and on the faces in 1 of 40.", "lab_check": "This sort missed its lab check, of segregation energies in metals. Differences between guests' enthalpies in one metal were off by 0.43 eV, or 139% of their measured size. The median of three of our higher-energy boundaries stood for a polycrystal. Ours is the lowest site's energy at 0 K, while a measurement is made hot, and averages over many sites.", "clean_boundary": {"method": "r²SCAN", "crystal": "fcc", "sigma": 27, "disorientation_deg": 31.59, "energy_J_m2": 0.767, "excess_volume_A": 0.1, "work_of_separation_J_m2": 3.08, "roomiest_hole_radius_A": 1.9, "roomiest_hole_radius_in_the_bulk_A": 1.79, "repeat_in_coincidence_cells": 2, "found_by": "A search of 4,129 trials on interatomic potentials, ranked by the learned PET-MAD, varied the grains' slide, the boundary's number of atoms and its repeat, at the crystal's composition. r²SCAN relaxed the lowest candidates, and this is the lowest of those that ended soundly, or the simplest that ties with it. Another form lies within 3% of its energy."}, "in_the_perfect_crystal": [{"form": "interstitial", "r²SCAN": {"nearest_site_of_the_clean_cell_A": 1.79, "guest_to_neighbours_A": {"Cu": [1.91, 1.91, 1.91, 1.91, 1.91, 1.91]}, "guest_Voronoi_volume_A3": 7.0, "largest_move_of_the_host_A": 0.13, "guest_Bader_charge_e": -1.26}}, {"form": "off its site, with one Cu site left empty 1.6 Å away", "r²SCAN": {"site_without_the_guest": {"neighbours": "12 Cu at a mean 2.53 Å", "Voronoi_volume_A3": 11.4}, "guest_off_that_site_A": 1.63, "guest_to_neighbours_A": {"Cu": [1.88, 1.89, 1.89, 1.89, 1.98]}, "guest_Voronoi_volume_A3": 9.6, "largest_move_of_the_host_A": 0.1, "guest_Bader_charge_e": -1.16, "above_the_lowest_eV": 0.8}}], "at_the_boundary": [{"form": "interstitial, 1.7 Å from the plane", "such_places_per_nm2": 6.02, "r²SCAN": {"nearest_site_of_the_clean_cell_A": 1.65, "guest_to_neighbours_A": {"Cu": [1.92, 1.92, 1.96, 1.96, 1.99, 1.99]}, "guest_Voronoi_volume_A3": 7.6, "largest_move_of_the_host_A": 0.27, "guest_Bader_charge_e": -1.24, "segregation_energy_eV": -0.63}}, {"form": "interstitial, 2.8 Å from the plane", "such_places_per_nm2": 6.02, "r²SCAN": {"nearest_site_of_the_clean_cell_A": 1.77, "guest_to_neighbours_A": {"Cu": [1.93, 1.93, 1.94, 1.94, 1.96, 1.96]}, "guest_Voronoi_volume_A3": 7.4, "largest_move_of_the_host_A": 0.18, "guest_Bader_charge_e": -1.25, "segregation_energy_eV": -0.54}}, {"form": "interstitial, 3.5 Å from the plane", "such_places_per_nm2": 6.02, "r²SCAN": {"nearest_site_of_the_clean_cell_A": 1.66, "guest_to_neighbours_A": {"Cu": [1.93, 1.94, 1.94, 1.95, 1.97, 1.97]}, "guest_Voronoi_volume_A3": 7.5, "largest_move_of_the_host_A": 0.27, "guest_Bader_charge_e": -1.25, "segregation_energy_eV": -0.49}}, {"form": "interstitial, 0.8 Å from the plane", "such_places_per_nm2": 6.02, "r²SCAN": {"nearest_site_of_the_clean_cell_A": 1.71, "guest_to_neighbours_A": {"Cu": [1.93, 1.93, 1.94, 1.94, 1.95, 1.95]}, "guest_Voronoi_volume_A3": 7.5, "largest_move_of_the_host_A": 0.27, "guest_Bader_charge_e": -1.24, "segregation_energy_eV": -0.35}}, {"form": "interstitial, 0.2 Å from the plane", "such_places_per_nm2": 6.02, "r²SCAN": {"nearest_site_of_the_clean_cell_A": 1.64, "guest_to_neighbours_A": {"Cu": [1.92, 1.92, 1.93, 1.93, 1.97, 2.05]}, "guest_Voronoi_volume_A3": 7.7, "largest_move_of_the_host_A": 0.33, "guest_Bader_charge_e": -1.22, "segregation_energy_eV": -0.33}}, {"form": "interstitial, 2.6 Å from the plane", "such_places_per_nm2": 6.02, "r²SCAN": {"nearest_site_of_the_clean_cell_A": 1.84, "guest_to_neighbours_A": {"Cu": [1.96, 1.97, 1.97, 1.98, 2.03, 2.03, 2.32]}, "guest_Voronoi_volume_A3": 7.3, "largest_move_of_the_host_A": 0.13, "guest_Bader_charge_e": -1.24, "segregation_energy_eV": -0.3}}], "lowest_form": {"segregation_energy_eV": {"r²SCAN": -0.63, "PBEsol": -0.62, "RPBE": -0.49}, "agreement": "The methods agree on the sign. In r²SCAN, PBEsol and RPBE the boundary binds the guest. They span 0.14 eV, or 22% of the largest."}, "cohesion": {"method": "The cell is parted at the weakest cut that was found for the clean boundary (others may be as weak) by 13 Å of vacuum, with a dipole correction, and relaxed. The change in the work of separation is the guest's energy on the faces less that in its lowest form at the boundary (Rice and Wang's measure), so a positive one strengthens it and a negative one embrittles it. This is ideal brittle parting, with no plasticity, and it matters only as far as the guest gathers there. r²SCAN relaxed 4 of the potential's forms on the faces.", "lab_check": "This sort passed its lab check, of the sign of a guest's effect on cohesion in metals. Most of those measurements are loose, and the size of the change is unchecked.", "with_the_guest_in_its_lowest_form_on_or_just_under_either_face": {"form": "added, in the outermost plane of a face", "r²SCAN": {"guest_to_neighbours_A": {"Cu": [1.89, 1.89, 1.92, 1.92, 2.14]}, "largest_move_of_the_host_A": 0.11, "guest_Bader_charge_e": -1.19, "change_in_work_function_eV": 0.13, "segregation_energy_eV": -1.6}, "change_in_work_of_separation_eV_per_guest": {"r²SCAN": -0.97, "PBEsol": -1.01, "RPBE": -0.89}, "at_this_coverage": {"r²SCAN": {"J_m2": -0.16, "percent_of_the_clean_work": -5.1}}, "agreement": "The methods agree on the sign. In r²SCAN, PBEsol and RPBE it lowers the work of separation of the boundary. They span 0.12 eV, or 12% of the largest."}, "with_the_guest_left_where_that_cut_finds_it": {"form": "added, in the outermost plane of a face", "r²SCAN": {"guest_to_neighbours_A": {"Cu": [1.82, 1.85, 1.92, 2.04]}, "largest_move_of_the_host_A": 0.74, "guest_Bader_charge_e": -1.12, "change_in_work_function_eV": 0.12, "segregation_energy_eV": -0.84}, "change_in_work_of_separation_eV_per_guest": {"r²SCAN": -0.21, "PBEsol": -0.24, "RPBE": -0.24}, "at_this_coverage": {"r²SCAN": {"J_m2": -0.03, "percent_of_the_clean_work": -1.1}}, "agreement": "The methods agree on the sign. In r²SCAN, PBEsol and RPBE it lowers the work of this parting, which isn't the easiest. They span 0.03 eV, or 12% of the largest."}}, "structure": {"about": "The lowest form at the boundary, relaxed in r²SCAN, in Å, from the guest outwards. The boundary is normal to z.", "cell": [[7.585, 0.0, 0.0], [0.0, 13.138, 0.0], [0.0, 0.0, 24.966]], "atoms": "N 0.00 0.00 0.00; Cu 0.00 1.74 0.82; Cu 0.00 -1.89 -0.31; Cu 1.31 0.34 -1.42; Cu -1.32 0.34 -1.41; Cu 1.28 -0.51 1.43; Cu -1.29 -0.51 1.43; Cu 2.56 1.59 0.70; Cu -2.56 1.59 0.70; Cu 2.55 -1.76 -0.32; Cu -2.56 -1.76 -0.31; Cu -0.01 0.87 3.13; Cu 1.26 2.95 -0.98; Cu -1.28 2.95 -0.98; Cu -0.01 -2.51 2.40; Cu 1.26 -2.16 -2.50; Cu -1.27 -2.16 -2.49; Cu 0.00 2.05 -2.97; Cu 0.00 -0.34 -3.60; Cu 3.79 0.32 -1.32; Cu 1.26 -3.79 0.77; Cu -1.28 -3.79 0.77; Cu 3.79 -0.50 1.41; Cu 2.52 0.87 3.08; Cu -2.53 0.87 3.08; Cu 1.25 2.99 2.69; Cu -1.28 2.98 2.69; Cu -0.01 -4.02 -1.40; Cu -0.01 4.14 0.97; Cu 2.52 -2.48 2.38; Cu -2.54 -2.48 2.38; Cu 1.25 -1.11 3.95; Cu -1.28 -1.10 3.95; Cu 2.52 2.03 -2.95; Cu -2.53 2.03 -2.95; Cu -2.53 -0.34 -3.57; Cu 2.53 -0.34 -3.57; Cu 3.79 2.92 -0.99; Cu 2.51 4.09 0.94; Cu -2.54 4.09 0.94; Cu 2.51 -3.98 -1.39; Cu -2.54 -3.98 -1.39; Cu 3.79 -2.13 -2.47; Cu -0.01 4.47 -2.59; Cu -1.26 1.34 -5.01; Cu 1.27 1.34 -5.01; Cu 3.78 -3.76 0.76; Cu 0.00 -2.85 -4.57; Cu -0.01 2.66 4.81; Cu 3.78 2.97 2.67; Cu -0.02 0.35 5.51; Cu 3.78 -1.10 3.95; Cu 1.25 5.42 -0.65; Cu -1.28 5.42 -0.65; Cu 0.00 -5.06 2.71; Cu 2.52 4.47 -2.59; Cu -2.54 4.47 -2.59; Cu 1.26 -3.61 4.31; Cu -1.27 -3.61 4.31; Cu -0.01 -5.84 0.29; Cu -1.26 -1.08 -5.66; Cu 1.27 -1.08 -5.66; Cu 1.26 -4.62 -3.49; Cu -1.27 -4.62 -3.49; Cu 2.53 -2.84 -4.57; Cu -2.53 -2.84 -4.57; Cu 2.52 2.65 4.80; Cu -2.54 2.65 4.80; Cu 1.27 3.73 -4.59; Cu -1.27 3.73 -4.59; Cu 2.51 0.35 5.50; Cu -2.55 0.35 5.50; Cu -0.01 4.95 3.79; Cu -0.01 -2.06 5.90; Cu 2.53 -5.05 2.71; Cu -2.54 -5.05 2.70; Cu 2.53 -5.82 0.29; Cu -2.55 -5.82 0.29; Cu -3.79 1.33 -5.01; Cu 1.26 6.03 2.00; Cu -1.28 6.03 2.00; Cu 3.78 5.41 -0.64; Cu -0.01 -6.27 -2.16; Cu 2.52 4.94 3.79; Cu -2.54 4.94 3.79; Cu 2.52 -2.06 5.91; Cu -2.54 -2.05 5.91; Cu 3.79 -3.60 4.31; Cu -3.79 -1.08 -5.65; Cu 3.78 -4.61 -3.48; Cu -3.79 3.71 -4.58; Cu 0.01 0.57 -7.00; Cu 2.52 -6.26 -2.15; Cu -2.54 -6.25 -2.15; Cu 0.01 2.98 -6.59; Cu 1.26 1.97 6.86; Cu -1.28 1.98 6.86; Cu 3.78 6.01 1.99; Cu -2.52 0.57 -7.00; Cu 2.54 0.57 -7.00; Cu 1.26 6.11 -4.16; Cu -1.27 6.11 -4.16; Cu 1.26 4.47 5.91; Cu -1.27 4.47 5.91; Cu 1.26 -0.43 7.50; Cu -1.27 -0.43 7.50; Cu -1.26 -3.56 -6.64; Cu 1.27 -3.56 -6.64; Cu -2.52 2.98 -6.59; Cu 2.53 2.98 -6.59; Cu 0.00 -4.49 6.29; Cu 0.00 -5.36 -5.58; Cu 1.26 -6.17 4.72; Cu -1.27 -6.17 4.72; Cu 0.01 -1.73 -7.73; Cu 3.78 1.98 6.87; Cu -2.53 -4.48 6.29; Cu 2.53 -4.48 6.29; Cu 2.53 -5.36 -5.57; Cu -2.53 -5.36 -5.57; Cu 0.00 5.42 -6.22; Cu 3.79 6.11 -4.16; Cu -2.52 -1.73 -7.73; Cu 2.54 -1.73 -7.73; Cu 3.79 4.47 5.91; Cu 3.78 -0.43 7.50; Cu -3.79 -3.56 -6.64; Cu -1.26 -2.81 7.92; Cu 1.26 -2.81 7.92; Cu 2.53 5.42 -6.22; Cu -2.53 5.42 -6.22; Cu 3.79 -6.17 4.72; Cu 0.00 3.73 7.95; Cu -1.25 2.03 -8.53; Cu 1.28 2.03 -8.53; Cu 0.00 1.22 8.94; Cu 2.53 3.73 7.96; Cu -2.53 3.73 7.96; Cu -3.79 -2.81 7.92; Cu 0.00 6.29 6.92; Cu 2.52 1.22 8.94; Cu -2.53 1.22 8.94; Cu 0.01 0.10 -9.42; Cu -1.26 4.53 -8.18; Cu 1.27 4.53 -8.18; Cu -3.78 2.03 -8.53; Cu 0.00 -1.14 9.56; Cu 0.01 -3.98 -8.78; Cu -2.53 6.29 6.92; Cu 2.53 6.29 6.93; Cu -2.52 0.10 -9.42; Cu 2.54 0.10 -9.42; Cu -1.26 -5.20 8.35; Cu 1.27 -5.20 8.35; Cu 1.27 -6.02 -7.81; Cu -1.26 -6.02 -7.81; Cu -2.53 -1.14 9.56; Cu 2.53 -1.14 9.56; Cu -2.52 -3.98 -8.78; Cu 2.53 -3.98 -8.78; Cu -3.79 4.53 -8.18; Cu -1.26 -1.98 -9.86; Cu 1.27 -1.98 -9.86; Cu -1.26 3.02 10.00; Cu 1.27 3.02 10.00; Cu -3.78 -5.20 8.35; Cu 0.01 -3.57 9.92; Cu -3.79 -6.01 -7.81; Cu -1.25 5.52 8.99; Cu 1.27 5.52 8.99; Cu 0.01 3.39 -10.10; Cu -3.78 -1.98 -9.86; Cu -2.52 -3.57 9.92; Cu 2.54 -3.57 9.92; Cu -2.52 3.39 -10.10; Cu 2.54 3.39 -10.10; Cu -3.79 3.02 10.01; Cu -3.78 5.52 8.99; Cu -1.26 0.55 11.16; Cu 1.27 0.56 11.16; Cu -1.26 1.43 -11.10; Cu 1.27 1.43 -11.10; Cu 0.01 5.94 -9.81; Cu -2.52 5.94 -9.81; Cu 2.54 5.94 -9.81; Cu -1.26 -2.04 11.52; Cu 1.27 -2.04 11.52; Cu -1.26 -5.14 -10.53; Cu 1.27 -5.14 -10.53; Cu -3.79 0.56 11.16; Cu -3.78 1.43 -11.10; Cu 0.01 -0.63 -11.82; Cu 0.02 -5.99 10.34; Cu 0.01 -3.18 -11.53; Cu 0.01 4.86 11.07; Cu -2.52 -0.63 -11.82; Cu 2.54 -0.63 -11.82; Cu -2.51 -5.99 10.34; Cu 2.55 -5.99 10.34; Cu -2.52 -3.18 -11.53; Cu 2.54 -3.18 -11.53; Cu -3.79 -2.04 11.52; Cu -3.78 -5.14 -10.53; Cu -2.52 4.86 11.07; Cu 2.54 4.86 11.06; Cu 0.01 2.60 12.13; Cu -2.52 2.60 12.13; Cu 2.53 2.60 12.13; Cu -1.26 4.59 -11.77; Cu 1.27 4.59 -11.77; Cu -1.25 -4.53 11.87; Cu 1.28 -4.53 11.87; Cu -3.78 4.59 -11.77; Cu -3.78 -4.53 11.87; Cu 0.01 -6.47 -12.21; Cu -2.52 -6.47 -12.21; Cu 2.54 -6.47 -12.21"}, "run_times": ["relaxations with the learned potential PET-MAD, which propose the guest's sites, 4 runs (108 to 216 atoms): 190 to 541 s each on 16 vCPUs (AMD EPYC, Intel Xeon).", "r²SCAN relaxation, 3 runs (108 to 109 atoms): 95 to 154 s each on 8 vCPUs (AMD EPYC).", "r²SCAN single point, with a search for lower electronic states, in the DFT code, 3 runs (108 to 216 atoms): 36 to 94 s each on one H200.", "r²SCAN single point, with a search for lower electronic states, in the DFT code, 2 runs (108 to 109 atoms): 411 to 414 s each on 16 vCPUs (AMD EPYC).", "PBEsol stresses of the perfect crystal, for its lattice, in the DFT code (1 atoms): 4 s on 16 vCPUs (AMD EPYC).", "PBEsol single point, with a search for lower electronic states, in the DFT code, 2 runs (108 to 109 atoms): 22 to 26 s each on one H200.", "RPBE stresses of the perfect crystal, for its lattice, in the DFT code (1 atoms): 5 s on 16 vCPUs (AMD EPYC).", "RPBE single point, with a search for lower electronic states, in the DFT code (109 atoms): 30 s on one H200.", "RPBE single point, with a search for lower electronic states, in the DFT code, 6 runs (108 to 217 atoms): 30 to 54 s each on one H100.", "r²SCAN relaxation, 9 runs (216 to 217 atoms): 168 to 770 s each on 16 vCPUs (AMD EPYC, Intel Xeon).", "r²SCAN single point, with a search for lower electronic states, in the DFT code, 9 runs (216 to 217 atoms): 83 to 134 s each on one H100.", "PBEsol single point, with a search for lower electronic states, in the DFT code, 5 runs (216 to 217 atoms): 39 to 56 s each on one H100.", "r²SCAN relaxation (216 atoms): 16 s on one H200.", "r²SCAN relaxation, 7 runs (216 to 217 atoms): 14 to 24 s each on one H100.", "r²SCAN single point, with a search for lower electronic states, in the DFT code (217 atoms): 1,924 s on 32 vCPUs (Intel Xeon)."]}